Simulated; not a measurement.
{"material": "Pm-3m SrTl(100) on R3c BaB₂O₄(11-20)", "family": "metals on semiconductors and insulators", "design": {"substrate": "BaB2O4", "film": "SrTl", "fit": 1}, "method": "One abrupt interface between two stoichiometric slabs in vacuum, at 0 K, with the film strained to the substrate. Indices are on the axes of each space group's standard setting. Each crystal was relaxed beforehand in r²SCAN+rVV10 in VASP. The learned potential PET-MAD ranked its faces and endings, and with D3 chose the arrangement, and but for magnetic metals and some other magnets set the film's thinning and inner displacements and each slab's far face, which DFT holds as they are. r²SCAN+rVV10 in our DFT code (PAW, 480 eV, dipole correction) relaxed up to 6 Å on each side of the interface, and the same atoms of each slab alone, for up to three pairs of endings. The values are those of the pair with the highest work of separation less the cost of its two cuts, which is the potential's less what the bare slabs gain in DFT. Band edges are those of the unstrained bulk crystals in HSE06, plus any spin–orbit shift from r²SCAN in VASP, lined up by the atoms' potentials in each slab's middle, and followed to the interface along any field there.", "check_against_measurements": {"summary": "The barriers were compared with published measurements on 249 pairs, whatever face was measured and with a pair's two barriers related by its measured gap, and were 0.45 eV off for electrons and 0.53 for holes (root mean square), with the largest misses on wide gaps. Their differences between two substrates under one metal beat predicting none, though for electrons only narrowly without the gaps of over 5 eV, but those between two metals on one substrate didn't: they were 0.44 eV off against 0.38, though 70% of those measured at 0.2 eV or more had the right sign. The works were compared with those of 62 pairs, mostly from liquid drops on ceramics or glass and then raised by 28% (the median by which the solid metals' calculated surface energies exceed their liquids' measured surface tensions), and were 0.76 J/m² too high on average, most of all on nitrides, SiC and diamond, and their differences were worse than predicting none (1.04 against 0.54 J/m²). The dipole is unchecked. Where two metals' barriers were calculated to differ by 0.65 eV or more, the measured difference was typically a third of that, so a ranking of metals is the calculation's, and may not hold in real contacts. The 25 electron barriers that were calculated at 0.6 eV or less, with 1.5 eV or more for holes, were 0.5 eV too low on average. About a fifth of the library was added after this comparison: most of its magnets, ordered alloys and semimetals, every crystal of over 24 atoms, and those with Pr, Nd or a noble gas. Eleven electron barriers with those metals, seven of them Cr's, were then 0.77 eV off, or 0.43 without Cr on BN, which was 2.2 eV too low. Three more were stopped unfinished.", "properties": {"electron barrier": {"bar": "missed, with an error in a change of substrate of 0.63 eV, against a bar of 0.40 and 1.31 for predicting no change", "least_change_taken_as_resolved": "0.65 eV"}, "hole barrier": {"bar": "missed, with an error in a change of substrate of 0.80 eV, against a bar of 0.40 and 1.71 for predicting no change", "least_change_taken_as_resolved": "0.8 eV"}}, "failed": {"a barrier's change between two metals on one substrate": "an error of 0.44 eV, against a bar of 0.40 and 0.38 for predicting no change", "work of separation": "an error in a change of 1.04 J/m², against a bar of 0.45 and 0.54 for predicting no change"}}, "known_limit": "Against measurements of liquid metals on crystals with a gap, this method's works of separation did worse than predicting no change. They are those of ideal, clean faces, and can be many times the measured ones, above all on diamond, SiC and nitrides.", "warnings": ["Only those faces of BaB₂O₄ that have small cells were tried, so it may have one of lower energy.", "Nothing tests how far the two crystals would react in time, or whether this interface could be grown. Other faces, endings or oxygen contents can give very different values."], "caution": "Some of these results are doubtful; see the notes after them.", "substrate": {"formula": "BaB2O4", "space_group": "R3c", "lattice_lengths_A": [12.534, 12.534, 12.445], "face": "(11-20)", "cells_in_the_ending": 1, "outer_planes_before_relaxing": "O₂, Ba₂O at 0.5 Å, BaO at 0.9 Å, B₂O₂ at 1.3 Å", "on_the_relaxed_bare_face": "each element's outermost atom lies at a depth of 0.0 Å for O, 0.4 Å for Ba and 1.2 Å for B", "hse06_gap_eV": 6.72, "r2scan_rvv10_gap_without_spin_orbit_coupling_eV": 5.47, "spin_orbit_coupling_included": true, "bare_ionisation_energy_eV": 6.59, "bare_electron_affinity_eV": -0.14}, "film": {"formula": "SrTl", "space_group": "Pm-3m", "lattice_lengths_A": [4.033, 4.033, 4.033], "face": "(100)", "cells_in_the_ending": 1, "outer_planes_before_relaxing": "Tl, Sr at 2.0 Å", "on_the_relaxed_bare_face": "each element's outermost atom lies at a depth of 0.0 Å for Tl and 1.8 Å for Sr", "note": "The lattice lengths are the unstrained crystal's, and the bare levels the strained film's.", "bare_work_function_eV": 3.94}, "fit": "11 cells of SrTl(100) on 2 of BaB₂O₄(11-20), with [031] along [0001], in 180.1 Å² and 318 atoms; the film is strained by +3.5% and −2.8% in the plane and +0.0% along its normal", "values": {"electron_barrier_eV": 2.53, "hole_barrier_eV": 4.19, "work_of_separation_J_per_m2": 0.67, "shortest_distance_across_A": 2.28, "interface_dipole_eV": 1.55}, "standard_errors": {}, "definitions": {"electron_barrier_eV": "The substrate's conduction edge less the Fermi level.", "hole_barrier_eV": "The Fermi level less the substrate's valence edge.", "work_of_separation_J_per_m2": "The energy to part the interface into two relaxed slabs, with the film still strained.", "shortest_distance_across_A": "The shortest distance between an atom of the substrate and one of the film.", "interface_dipole_eV": "How far joining raises the film's levels against the substrate's, from where a common vacuum level puts them."}, "search": ["the learned potential PET-MAD, with D3's dispersion, relaxed 32 placings of 2 pairs of endings, and has a work of separation of 0.67 J/m² for this one", "BaB₂O₄ ends, before relaxing and in one cell of its face, in O₂, Ba₂O at 0.5 Å, BaO at 0.9 Å, B₂O₂ at 1.3 Å", "SrTl ends, before relaxing and in one cell of its face, in Tl, Sr at 2.0 Å"], "other_endings": ["in the same DFT with SrTl ending in Sr, Tl at 2.0 Å, which ranks 0.04 J/m² behind: electron barrier 0.56 eV, hole barrier 6.16 eV, dipole +2.28 eV and work of separation 0.64 J/m², with a bare work function of 2.70 eV for SrTl and Sr–O nearest across (its joined cell's furthest atom, of Sr, moved 1.52 Å; less sure, for a field in a slab, a rearranged joined cell and a slab that may have changed form)"], "bonding": "shortest distance across 2.28 Å (Tl–O, the film's atom first); contacts within 1.17 times their covalent radii and 0.7 Å of both atoms' shortest: Tl–O 1.7 per nm² at 2.28–2.46 Å, Sr–O 0.6 per nm² at 2.38 Å, Tl–Ba 4.4 per nm² at 3.60–4.10 Å", "structure": {"cell_A": [[6.19, 10.797, 0.0], [-10.492, 10.797, 0.0], [0.0, 0.0, 43.2]], "symbols": "O O Ba Ba O O Ba B B O O B O O B O B O O B O O B O O B O B O O B O O B B Ba O O Ba Ba O O O O Ba Ba O O Ba B B O O B O O B O B O O B O O B O O B O B O O B O O B B Ba O O Ba Ba O O O O Ba Ba O O Ba B B O O B O O B O B O O B O O B O O B O B O O B O O B B Ba O O Ba Ba O O O O Ba Ba O O Ba B B O O B O O B O B O O B O O B O O B O B O O B O O B B Ba O O Ba Ba O O O O Ba Ba O O Ba B B O O B O O B O B O O B O O B O O B O B O O B O O B B Ba O O Ba Ba O O O O Ba Ba O O Ba B B O O B O O B O B O O B O O B O O B O B O O B O O B B Ba O O Ba Ba O O Sr Tl Sr Tl Sr Tl Sr Tl Sr Tl Sr Tl Sr Tl Sr Tl Sr Tl Sr Tl Sr Tl Sr Tl Sr Tl Sr Tl Sr Tl Sr Tl Sr Tl Sr Tl Sr Tl Sr Tl Sr Tl Sr Tl Sr Tl Sr Tl Sr Tl Sr Tl Sr Tl Sr Tl Sr Tl Sr Tl Sr Tl Sr Tl Sr Tl", "substrate_atoms": 252, "positions_from_the_learned_potential_A": [[-4.91, 19.23, 6.69], [-8.96, 10.65, 7.08], [-0.64, 7.1, 7.12], [-3.99, 13.91, 7.42], [-4.97, 16.23, 7.39], [-6.41, 13.04, 7.76], [-6.49, 10.38, 7.73], [-5.1, 19.59, 7.91], [-9.36, 11.14, 8.21], [-8.44, 14.35, 7.94], [3.41, 6.45, 8.0], [-5.85, 16.66, 8.28], [0.0, 1.17, 8.44], [0.05, 4.83, 8.24], [-7.31, 13.71, 8.46], [4.32, 9.53, 8.44], [1.16, 4.28, 8.71], [1.54, 7.83, 8.65], [-4.16, 19.16, 8.93], [2.64, 7.14, 8.94], [-8.56, 10.88, 9.38], [-5.54, 16.53, 9.66], [-2.47, 12.52, 9.7], [-7.17, 13.8, 9.86], [-3.53, 13.3, 9.86], [4.14, 9.82, 9.8], [1.42, 4.38, 10.11], [-4.24, 19.46, 10.28], [3.01, 10.38, 10.2], [3.11, 7.09, 10.29], [-8.78, 11.44, 10.63], [0.56, 1.45, 10.74], [5.17, 9.48, 10.67], [-6.24, 17.18, 10.7], [-8.04, 14.47, 10.73], [-3.2, 16.15, 11.08], [-1.25, 8.18, 11.18], [-8.0, 11.24, 11.68], [1.28, 8.72, 11.58], [-5.52, 12.62, 11.63], [-5.79, 17.12, 11.94], [-7.87, 14.38, 12.05], [-3.7, 14.38, 12.91], [0.54, 6.33, 13.01], [0.79, 1.94, 13.33], [-5.07, 19.64, 13.38], [-3.98, 11.31, 13.5], [2.94, 8.19, 13.83], [3.07, 5.41, 13.86], [-3.88, 14.59, 14.2], [0.09, 6.5, 14.24], [0.98, 9.45, 14.25], [-5.97, 12.33, 14.31], [-4.74, 11.66, 14.52], [-1.1, 7.15, 14.57], [-1.13, 10.52, 14.69], [2.12, 8.76, 14.7], [-4.98, 15.26, 14.73], [0.0, 9.97, 15.11], [-7.88, 13.54, 15.12], [-2.95, 14.09, 15.13], [-6.79, 12.83, 15.33], [0.85, 6.03, 15.35], [-4.4, 11.43, 15.87], [-3.69, 18.23, 15.89], [2.3, 8.69, 16.09], [-4.78, 18.94, 16.1], [-5.24, 15.37, 16.11], [0.26, 9.86, 16.49], [-3.12, 14.16, 16.52], [-6.37, 15.91, 16.53], [-6.35, 12.55, 16.65], [0.51, 6.26, 16.7], [-0.72, 6.93, 16.91], [-4.27, 14.85, 16.96], [-5.15, 11.9, 16.97], [1.37, 9.19, 17.02], [-2.18, 10.81, 17.36], [-0.16, 2.79, 17.39], [1.27, 5.91, 17.72], [-8.16, 14.24, 17.84], [3.88, 7.33, 17.89], [-4.71, 11.73, 18.2], [1.55, 8.98, 18.31], [-4.77, 19.78, 19.17], [-8.88, 11.73, 19.28], [-0.23, 7.36, 19.54], [-4.03, 14.08, 19.54], [-5.19, 16.58, 19.74], [-6.48, 13.45, 19.96], [-6.34, 10.74, 20.06], [-4.94, 19.92, 20.47], [-9.32, 11.83, 20.52], [2.26, 4.13, 20.56], [3.44, 7.04, 20.54], [-5.98, 16.92, 20.72], [0.13, 1.89, 20.93], [0.22, 5.24, 21.13], [-7.23, 14.0, 20.89], [4.6, 9.96, 21.08], [1.3, 4.57, 21.46], [1.66, 8.41, 21.34], [-4.15, 19.18, 21.37], [2.61, 7.51, 21.54], [-8.71, 11.1, 21.57], [-5.86, 16.45, 22.04], [-2.71, 12.54, 22.19], [-7.13, 13.64, 22.24], [-3.9, 13.07, 22.44], [4.33, 9.95, 22.46], [1.55, 4.27, 22.83], [-4.34, 19.11, 22.76], [3.31, 10.68, 22.92], [2.85, 7.03, 22.84], [-9.03, 11.27, 22.94], [0.36, 1.28, 23.23], [5.1, 9.09, 23.26], [-6.56, 16.99, 23.14], [-7.91, 14.24, 23.24], [-3.75, 15.64, 23.51], [-0.99, 8.1, 23.52], [-8.27, 10.68, 23.87], [1.4, 9.13, 23.87], [-5.83, 12.06, 24.06], [-6.13, 16.71, 24.36], [-7.58, 13.95, 24.49], [-2.76, 8.43, 6.69], [-0.62, 10.65, 7.08], [-2.79, 17.9, 7.12], [-1.84, 3.11, 7.42], [-2.82, 5.43, 7.39], [1.93, 13.04, 7.76], [1.86, 10.38, 7.73], [-2.95, 8.79, 7.91], [-1.02, 11.14, 8.21], [-0.1, 14.35, 7.94], [-4.93, 6.45, 8.0], [-3.7, 5.87, 8.28], [-2.15, 11.97, 8.44], [-2.11, 15.63, 8.24], [1.03, 13.71, 8.46], [-4.02, 9.53, 8.44], [-0.99, 15.08, 8.71], [-6.8, 7.83, 8.65], [-2.01, 8.36, 8.93], [-5.7, 7.14, 8.94], [-0.22, 10.88, 9.38], [-3.39, 5.73, 9.66], [-0.31, 1.73, 9.7], [1.18, 13.8, 9.86], [-1.38, 2.5, 9.86], [-4.2, 9.82, 9.8], [-0.73, 15.18, 10.11], [-2.09, 8.66, 10.28], [-5.33, 10.38, 10.2], [-5.23, 7.09, 10.29], [-0.44, 11.44, 10.63], [-1.59, 12.25, 10.74], [-3.17, 9.48, 10.67], [-4.09, 6.38, 10.7], [0.3, 14.47, 10.73], [-1.05, 5.35, 11.08], [-3.4, 18.97, 11.18], [0.34, 11.24, 11.68], [-7.06, 8.72, 11.58], [2.82, 12.62, 11.63], [-3.63, 6.33, 11.94], [0.47, 14.38, 12.05], [-1.54, 3.58, 12.91], [-1.61, 17.12, 13.01], [-1.36, 12.73, 13.33], [-2.92, 8.84, 13.38], [4.36, 11.31, 13.5], [-5.41, 8.19, 13.83], [0.92, 16.21, 13.86], [-1.73, 3.79, 14.2], [-2.06, 17.29, 14.24], [-7.36, 9.45, 14.25], [2.38, 12.33, 14.31], [3.61, 11.66, 14.52], [-3.26, 17.95, 14.57], [-9.47, 10.52, 14.69], [-6.22, 8.76, 14.7], [-2.83, 4.46, 14.73], [-8.34, 9.97, 15.11], [0.46, 13.54, 15.12], [-0.79, 3.3, 15.13], [1.55, 12.83, 15.33], [-1.3, 16.83, 15.35], [3.94, 11.43, 15.87], [-1.54, 7.43, 15.89], [-6.04, 8.69, 16.09], [-2.63, 8.14, 16.1], [-3.09, 4.58, 16.11], [-8.08, 9.86, 16.49], [-0.97, 3.36, 16.52], [-4.22, 5.12, 16.53], [1.99, 12.55, 16.65], [-1.64, 17.06, 16.7], [-2.87, 17.73, 16.91], [-2.11, 4.05, 16.96], [3.19, 11.9, 16.97], [-6.97, 9.19, 17.02], [6.16, 10.81, 17.36], [-2.31, 13.59, 17.39], [-0.88, 16.71, 17.72], [0.18, 14.24, 17.84], [-4.46, 7.33, 17.89], [3.63, 11.73, 18.2], [-6.79, 8.98, 18.31], [-2.62, 8.98, 19.17], [-0.54, 11.73, 19.28], [-2.53, 17.95, 19.55], [-1.76, 3.4, 19.62], [-2.6, 5.9, 19.6], [1.8, 13.79, 20.25], [2.04, 10.85, 20.06], [-2.79, 9.11, 20.47], [-0.99, 11.86, 20.51], [-0.34, 14.8, 20.62], [-4.71, 6.55, 20.47], [-3.39, 6.08, 20.63], [-2.28, 12.3, 20.86], [-2.51, 15.7, 21.06], [0.89, 14.28, 21.06], [-3.99, 9.53, 21.05], [-1.33, 15.29, 21.47], [-6.73, 7.48, 21.33], [-1.77, 8.77, 21.38], [-5.57, 6.9, 21.51], [-0.14, 11.58, 21.62], [-3.01, 5.82, 21.95], [-0.32, 2.03, 22.26], [1.06, 14.32, 22.46], [-1.32, 2.85, 22.54], [-4.22, 9.49, 22.44], [-1.07, 15.29, 22.87], [-1.95, 8.63, 22.77], [-5.4, 9.88, 22.89], [-5.11, 6.58, 22.81], [-0.52, 11.78, 22.96], [-1.81, 12.23, 23.21], [-3.19, 9.04, 23.27], [-3.88, 5.96, 23.04], [0.1, 14.75, 23.41], [-0.83, 5.43, 23.56], [-3.56, 18.33, 23.49], [0.37, 11.54, 23.93], [-7.26, 8.22, 23.76], [2.76, 13.02, 23.96], [-3.46, 5.49, 24.21], [0.35, 14.61, 24.7], [-6.77, 7.65, 36.51], [-2.94, 16.98, 34.67], [-6.77, 7.65, 32.55], [-2.89, 16.9, 30.29], [-6.67, 7.78, 28.36], [-2.97, 17.31, 26.68], [-4.56, 19.43, 36.51], [3.57, 7.16, 34.67], [-4.57, 19.43, 32.55], [3.52, 7.06, 30.42], [-4.57, 19.48, 28.69], [-6.01, 18.36, 26.02], [2.68, 13.54, 36.51], [0.31, 12.07, 34.67], [2.67, 13.54, 32.55], [0.37, 12.06, 30.62], [2.54, 13.45, 28.51], [-0.33, 11.73, 26.3], [-1.31, 14.52, 36.51], [-3.67, 13.05, 34.67], [-1.31, 14.52, 32.55], [-3.7, 13.24, 30.31], [-1.21, 14.67, 28.17], [-3.47, 12.81, 26.64], [-5.3, 15.5, 36.51], [-7.66, 14.03, 34.67], [-5.3, 15.5, 32.55], [-7.59, 14.17, 30.53], [-5.37, 15.44, 28.19], [-8.52, 13.72, 26.51], [1.94, 9.61, 36.51], [-0.42, 8.14, 34.67], [1.94, 9.61, 32.55], [-0.38, 8.07, 30.44], [1.93, 9.59, 28.33], [-0.85, 8.38, 26.57], [-2.05, 10.59, 36.51], [-4.41, 9.12, 34.67], [-2.05, 10.59, 32.55], [-4.47, 9.1, 30.49], [-2.03, 10.65, 28.81], [-3.97, 9.35, 26.44], [-6.03, 11.57, 36.51], [-8.39, 10.11, 34.67], [-6.04, 11.57, 32.55], [-8.28, 10.02, 30.58], [-6.1, 11.58, 28.43], [-8.92, 10.39, 26.4], [1.21, 5.68, 36.51], [-1.15, 4.22, 34.67], [1.2, 5.69, 32.55], [-1.18, 4.24, 30.4], [1.1, 5.8, 28.31], [-1.14, 3.81, 26.8], [-2.78, 6.67, 36.51], [1.05, 15.99, 34.67], [-2.78, 6.67, 32.55], [0.98, 16.02, 30.52], [-2.85, 6.58, 28.47], [-4.95, 5.51, 26.04], [0.47, 1.76, 36.51], [4.3, 11.09, 34.67], [0.47, 1.76, 32.55], [4.15, 11.1, 30.48], [0.51, 1.71, 28.91], [4.57, 11.22, 26.69]], "relaxed_positions_A": [[-4.91, 19.23, 6.69], [-8.96, 10.65, 7.08], [-0.64, 7.1, 7.12], [-3.99, 13.91, 7.42], [-4.97, 16.23, 7.39], [-6.41, 13.04, 7.76], [-6.49, 10.38, 7.73], [-5.1, 19.59, 7.91], [-9.36, 11.14, 8.21], [-8.44, 14.35, 7.94], [3.41, 6.45, 8.0], [-5.85, 16.66, 8.28], [0.0, 1.17, 8.44], [0.05, 4.83, 8.24], [-7.31, 13.71, 8.46], [4.32, 9.53, 8.44], [1.16, 4.28, 8.71], [1.54, 7.83, 8.65], [-4.16, 19.16, 8.93], [2.64, 7.14, 8.94], [-8.56, 10.88, 9.38], [-5.54, 16.53, 9.66], [-2.47, 12.52, 9.7], [-7.17, 13.8, 9.86], [-3.53, 13.3, 9.86], [4.14, 9.82, 9.8], [1.42, 4.38, 10.11], [-4.24, 19.46, 10.28], [3.01, 10.38, 10.2], [3.11, 7.09, 10.29], [-8.78, 11.44, 10.63], [0.56, 1.45, 10.74], [5.17, 9.48, 10.67], [-6.24, 17.18, 10.7], [-8.04, 14.47, 10.73], [-3.2, 16.15, 11.08], [-1.25, 8.18, 11.18], [-8.0, 11.24, 11.68], [1.28, 8.72, 11.58], [-5.52, 12.62, 11.63], [-5.79, 17.12, 11.94], [-7.87, 14.38, 12.05], [-3.7, 14.38, 12.91], [0.54, 6.33, 13.01], [0.79, 1.94, 13.33], [-5.07, 19.64, 13.38], [-3.98, 11.31, 13.5], [2.94, 8.19, 13.83], [3.07, 5.41, 13.86], [-3.88, 14.59, 14.2], [0.09, 6.5, 14.24], [0.98, 9.45, 14.25], [-5.97, 12.33, 14.31], [-4.74, 11.66, 14.52], [-1.1, 7.15, 14.57], [-1.13, 10.52, 14.69], [2.12, 8.76, 14.7], [-4.98, 15.26, 14.73], [0.0, 9.97, 15.11], [-7.88, 13.54, 15.12], [-2.95, 14.09, 15.13], [-6.79, 12.83, 15.33], [0.85, 6.03, 15.35], [-4.4, 11.43, 15.87], [-3.69, 18.23, 15.89], [2.3, 8.69, 16.09], [-4.78, 18.94, 16.1], [-5.24, 15.37, 16.11], [0.26, 9.86, 16.49], [-3.12, 14.16, 16.52], [-6.37, 15.91, 16.53], [-6.35, 12.55, 16.65], [0.51, 6.26, 16.7], [-0.72, 6.93, 16.91], [-4.27, 14.85, 16.96], [-5.15, 11.9, 16.97], [1.37, 9.19, 17.02], [-2.18, 10.81, 17.36], [-0.16, 2.79, 17.39], [1.27, 5.91, 17.72], [-8.16, 14.24, 17.84], [3.88, 7.33, 17.89], [-4.71, 11.73, 18.2], [1.55, 8.98, 18.31], [-4.77, 19.78, 19.17], [-8.88, 11.73, 19.28], [-0.23, 7.34, 19.59], [-4.03, 14.09, 19.6], [-5.23, 16.56, 19.72], [-6.48, 13.44, 19.93], [-6.32, 10.74, 20.15], [-4.96, 19.92, 20.48], [-9.33, 11.8, 20.52], [2.27, 4.11, 20.52], [3.44, 7.05, 20.53], [-6.0, 16.91, 20.72], [0.13, 1.86, 20.93], [0.18, 5.15, 21.05], [-7.24, 13.97, 20.87], [4.6, 9.99, 21.06], [1.28, 4.51, 21.41], [1.63, 8.4, 21.34], [-4.19, 19.16, 21.36], [2.58, 7.51, 21.54], [-8.74, 11.03, 21.54], [-5.88, 16.43, 22.03], [-2.75, 12.52, 22.17], [-7.16, 13.58, 22.2], [-3.93, 13.08, 22.39], [4.31, 9.96, 22.45], [1.51, 4.21, 22.77], [-4.35, 19.12, 22.76], [3.26, 10.66, 22.89], [2.81, 7.0, 22.83], [-9.01, 11.23, 22.93], [0.39, 1.25, 23.23], [5.09, 9.12, 23.25], [-6.59, 16.97, 23.14], [-7.94, 14.18, 23.21], [-3.79, 15.69, 23.57], [-0.98, 7.99, 23.45], [-8.2, 10.68, 23.83], [1.38, 9.06, 23.97], [-5.8, 12.05, 24.17], [-6.17, 16.7, 24.35], [-7.63, 13.91, 24.45], [-2.76, 8.43, 6.69], [-0.62, 10.65, 7.08], [-2.79, 17.9, 7.12], [-1.84, 3.11, 7.42], [-2.82, 5.43, 7.39], [1.93, 13.04, 7.76], [1.86, 10.38, 7.73], [-2.95, 8.79, 7.91], [-1.02, 11.14, 8.21], [-0.1, 14.35, 7.94], [-4.93, 6.45, 8.0], [-3.7, 5.87, 8.28], [-2.15, 11.97, 8.44], [-2.11, 15.63, 8.24], [1.03, 13.71, 8.46], [-4.02, 9.53, 8.44], [-0.99, 15.08, 8.71], [-6.8, 7.83, 8.65], [-2.01, 8.36, 8.93], [-5.7, 7.14, 8.94], [-0.22, 10.88, 9.38], [-3.39, 5.73, 9.66], [-0.31, 1.73, 9.7], [1.18, 13.8, 9.86], [-1.38, 2.5, 9.86], [-4.2, 9.82, 9.8], [-0.73, 15.18, 10.11], [-2.09, 8.66, 10.28], [-5.33, 10.38, 10.2], [-5.23, 7.09, 10.29], [-0.44, 11.44, 10.63], [-1.59, 12.25, 10.74], [-3.17, 9.48, 10.67], [-4.09, 6.38, 10.7], [0.3, 14.47, 10.73], [-1.05, 5.35, 11.08], [-3.4, 18.97, 11.18], [0.34, 11.24, 11.68], [-7.06, 8.72, 11.58], [2.82, 12.62, 11.63], [-3.63, 6.33, 11.94], [0.47, 14.38, 12.05], [-1.54, 3.58, 12.91], [-1.61, 17.12, 13.01], [-1.36, 12.73, 13.33], [-2.92, 8.84, 13.38], [4.36, 11.31, 13.5], [-5.41, 8.19, 13.83], [0.92, 16.21, 13.86], [-1.73, 3.79, 14.2], [-2.06, 17.29, 14.24], [-7.36, 9.45, 14.25], [2.38, 12.33, 14.31], [3.61, 11.66, 14.52], [-3.26, 17.95, 14.57], [-9.47, 10.52, 14.69], [-6.22, 8.76, 14.7], [-2.83, 4.46, 14.73], [-8.34, 9.97, 15.11], [0.46, 13.54, 15.12], [-0.79, 3.3, 15.13], [1.55, 12.83, 15.33], [-1.3, 16.83, 15.35], [3.94, 11.43, 15.87], [-1.54, 7.43, 15.89], [-6.04, 8.69, 16.09], [-2.63, 8.14, 16.1], [-3.09, 4.58, 16.11], [-8.08, 9.86, 16.49], [-0.97, 3.36, 16.52], [-4.22, 5.12, 16.53], [1.99, 12.55, 16.65], [-1.64, 17.06, 16.7], [-2.87, 17.73, 16.91], [-2.11, 4.05, 16.96], [3.19, 11.9, 16.97], [-6.97, 9.19, 17.02], [6.16, 10.81, 17.36], [-2.31, 13.59, 17.39], [-0.88, 16.71, 17.72], [0.18, 14.24, 17.84], [-4.46, 7.33, 17.89], [3.63, 11.73, 18.2], [-6.79, 8.98, 18.31], [-2.62, 8.98, 19.17], [-0.54, 11.73, 19.28], [-2.51, 17.99, 19.61], [-1.77, 3.4, 19.71], [-2.65, 5.9, 19.49], [1.8, 13.78, 20.3], [2.04, 10.84, 20.15], [-2.78, 9.13, 20.48], [-1.0, 11.86, 20.51], [-0.33, 14.79, 20.65], [-4.72, 6.56, 20.43], [-3.42, 6.06, 20.54], [-2.3, 12.29, 20.84], [-2.5, 15.74, 21.03], [0.88, 14.25, 21.12], [-3.97, 9.55, 21.06], [-1.34, 15.3, 21.49], [-6.7, 7.52, 21.36], [-1.74, 8.79, 21.36], [-5.55, 6.89, 21.5], [-0.17, 11.58, 21.62], [-3.0, 5.73, 21.83], [-0.32, 1.98, 22.28], [1.0, 14.25, 22.52], [-1.35, 2.78, 22.55], [-4.19, 9.48, 22.45], [-1.11, 15.27, 22.88], [-1.93, 8.57, 22.74], [-5.37, 9.9, 22.9], [-5.07, 6.51, 22.78], [-0.56, 11.73, 22.96], [-1.86, 12.17, 23.19], [-3.17, 8.98, 23.25], [-3.86, 5.83, 22.94], [0.04, 14.71, 23.46], [-0.81, 5.36, 23.61], [-3.55, 18.35, 23.48], [0.31, 11.45, 23.93], [-7.24, 8.23, 23.87], [2.74, 13.0, 24.09], [-3.42, 5.28, 24.06], [0.22, 14.57, 24.75], [-6.76, 7.62, 36.62], [-2.94, 16.95, 34.78], [-6.77, 7.62, 32.65], [-2.67, 16.64, 30.18], [-6.67, 7.79, 28.36], [-3.0, 17.39, 26.67], [-4.56, 19.4, 36.62], [3.57, 7.13, 34.78], [-4.56, 19.4, 32.65], [3.42, 7.11, 30.5], [-4.56, 19.38, 28.86], [-6.04, 18.41, 26.11], [2.68, 13.51, 36.62], [0.32, 12.04, 34.78], [2.68, 13.51, 32.65], [0.35, 12.05, 30.74], [2.53, 13.45, 28.69], [-0.52, 11.41, 26.29], [-1.31, 14.49, 36.62], [-3.67, 13.02, 34.78], [-1.31, 14.49, 32.65], [-3.56, 13.32, 30.29], [-0.82, 14.8, 26.87], [-3.51, 12.86, 26.83], [-5.3, 15.47, 36.62], [-7.66, 14.0, 34.78], [-5.3, 15.47, 32.65], [-7.57, 14.13, 30.6], [-5.32, 15.46, 28.24], [-8.64, 13.68, 26.48], [1.94, 9.58, 36.62], [-0.42, 8.11, 34.78], [1.94, 9.58, 32.65], [-0.27, 8.07, 30.53], [1.94, 9.55, 28.34], [-0.84, 8.13, 26.75], [-2.04, 10.56, 36.62], [-4.4, 9.09, 34.78], [-2.05, 10.56, 32.65], [-4.54, 9.14, 30.57], [-2.02, 10.66, 28.94], [-3.95, 9.33, 26.6], [-6.03, 11.54, 36.62], [-8.39, 10.08, 34.78], [-6.03, 11.55, 32.65], [-8.25, 9.99, 30.64], [-6.1, 11.6, 28.56], [-8.89, 10.27, 26.61], [1.21, 5.66, 36.62], [-1.15, 4.19, 34.78], [1.21, 5.66, 32.65], [-1.12, 4.18, 30.53], [1.14, 5.72, 28.41], [-1.28, 3.89, 26.91], [-2.78, 6.64, 36.62], [1.05, 15.97, 34.78], [-2.78, 6.64, 32.65], [0.66, 15.88, 30.3], [-2.83, 6.58, 28.92], [-4.21, 6.0, 26.14], [0.48, 1.73, 36.62], [4.3, 11.06, 34.78], [0.47, 1.73, 32.65], [4.14, 11.04, 30.53], [0.51, 1.69, 29.0], [4.57, 11.2, 26.8]], "largest_force_eV_per_A": 0.066}, "notes_on_the_results": {"warnings": ["The joined cell has rearranged, moving an atom of Sr in SrTl by 1.8 Å, and another search could end elsewhere.", "In the joined cell, through much of the slab of SrTl, some distances between neighbours have changed by about 0.3 Å beyond any strain, so it may no longer have the structure that is named."]}, "run_times": ["structure search with the learned potential PET-MAD and D3 (318 atoms): 1,275 s on 16 vCPUs (AMD EPYC).", "r²SCAN+rVV10 potentials and edges of a bulk crystal in our DFT code (42 atoms): 18 s on 16 vCPUs (AMD EPYC).", "HSE06 band edges of a bulk crystal in our DFT code (42 atoms): 25 s on 60 vCPUs (AMD EPYC).", "r²SCAN+rVV10 relaxation of a slab in our DFT code (318 atoms): 3,877 s on 60 vCPUs (AMD EPYC).", "r²SCAN+rVV10 relaxation of a slab in our DFT code, 2 runs (252 to 318 atoms): 521 to 5,725 s each on 16 vCPUs (Intel Xeon).", "r²SCAN+rVV10 single point of a slab in our DFT code (318 atoms): 789 s on 60 vCPUs (Intel Xeon).", "r²SCAN+rVV10 single point of a slab in our DFT code (252 atoms): 548 s on 16 vCPUs (Intel Xeon).", "r²SCAN+rVV10 relaxation of a slab in our DFT code, 2 runs (66 atoms): 155 to 563 s each on 16 vCPUs (Intel Xeon).", "r²SCAN+rVV10 single point of a slab in our DFT code, 2 runs (66 atoms): 280 to 407 s each on 16 vCPUs (Intel Xeon).", "r²SCAN+rVV10 relaxation of a slab in our DFT code, 3 runs (318 atoms): 2,072 to 6,271 s each on 60 vCPUs (AMD EPYC, Intel Xeon).", "r²SCAN+rVV10 single point of a slab in our DFT code (318 atoms): 1,748 s on 60 vCPUs (Intel Xeon)."]}